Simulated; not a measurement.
{"formula": "Ca2PdGe", "space_group": "Amm2", "property": "Bader charges", "method": {"name": "r²SCAN, with Bader's analysis of the density", "program": "our DFT code", "known_error": "In our tests on over 100 crystals, our DFT code's and VASP's mean charges of an element differed by 0.01 e in the median, and by about 0.3 e at most, in perchlorates, where our DFT code's match a calculation with all the electrons."}, "notes": ["A Bader charge is not an oxidation state: in a salt it's usually smaller, and in an alloy it also counts how the atoms share the space.", "Our own script averages the atoms' charges, and gives any maximum of the density on a bond between two like atoms of a non-metal or metalloid to those atoms.", "Electrons between the atoms, as in an electride, count as an atom's unless the density has a maximum there."], "values": {"mean_charges_e": {"Ca": 1.36, "Pd": -1.43, "Ge": -1.29}, "mean_basin_volumes_Å3": {"Ca": 15.8, "Pd": 34.5, "Ge": 34.5}}, "structure": {"cell": {"a": 4.481, "b": 4.489, "c": 10}, "sites": [["Ca", "2a", 0, 0, 0], ["Ca", "2b", 0.5, 0, 0.2882], ["Pd", "2a", 0, 0, 0.6982], ["Ge", "2b", 0.5, 0, 0.5923]], "relaxed_in": "r²SCAN", "starting_structure": "a guess, made by putting other elements into a known structure and scaling its cell"}, "ground_state": {"method": "r²SCAN", "program": "our DFT code", "energy_above_hull_meV_per_atom": 79, "magnetic_order": "none"}, "run_times": {"this_property": ["Our DFT code, r²SCAN single point with Bader charges (4 atoms, 2,160 k-points): 31 s on 4 vCPUs (AMD EPYC)."]}}